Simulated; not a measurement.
{"series": "Ideal strengths of wurtzite AlN", "what_changes": "the load", "about": "These values are gathered from the members' own records, and the series may have further members that aren't given here. A pair of members is compared in the methods that have both. The methods disagree on it if two put it in opposite orders, each by more than any stated margin, and it's otherwise too close to tell if one is within that margin. Signs are counted likewise. A percentage is null where the mean size is within the margin. Agreement between methods doesn't show that they're right.", "quantities": [{"quantity": "the peak stress, in GPa", "methods_and_checks": [{"for": ["tension along [0 0 0 1]", "tension along [1 0 -1 0]", "tension along [1 0 -1 1]", "tension along [2 -1 -1 0]", "tension along [2 -1 -1 3]"], "about": "The ideal strength is the first peak of the true stress against the engineering strain, along a path that keeps the cell's periodicity and the symmetry that the load leaves. It is an upper bound for a crystal with no defects, and real ones usually fail far below it. Each functional followed its own path in VASP 6.6.1 (a patched build), but any value of HSE06's is an estimate from a single point. On the cases calculated so far, the main method missed its check against published measurements, most of them taken from abstracts or at second hand: the limit in tension should be at least the strength of the best whiskers, nanowires and sheets, and was 2.4 times that at the median of 31 axes. But it was over 10% below in 5, mostly fcc metals along [1 1 0], whose measurements are themselves doubtful. Over all, the order was right in 84% of the pairs whose measurements differ by over 30%."}, {"for": ["compression along [0 0 0 1]", "compression along [1 0 -1 0]", "compression along [2 -1 -1 0]", "uniaxial strain normal to (0 0 0 1)", "uniaxial strain normal to (1 0 -1 0)", "uniaxial strain normal to (1 1 -2 0)", "biaxial tension in (0 0 0 1)", "biaxial tension in (1 0 -1 0)", "biaxial tension in (1 1 -2 0)", "hydrostatic tension"], "about": "The ideal strength is the first peak of the true stress against the engineering strain, along a path that keeps the cell's periodicity and the symmetry that the load leaves. It is an upper bound for a crystal with no defects, and real ones usually fail far below it. Each functional followed its own path in VASP 6.6.1 (a patched build), but any value of HSE06's is an estimate from a single point. Values of this sort haven't been checked against measurements."}, {"for": ["shear on (0 0 0 1) along [1 -1 0 0]", "shear on (0 0 0 1) along [2 -1 -1 0]", "shear on (1 0 -1 0) along [-1 2 -1 0]", "shear on (1 0 -1 0) along [0 0 0 1]", "shear on (1 0 -1 1) along [-1 2 -1 0]", "shear on (1 1 -2 0) along [0 0 0 1]", "shear on (1 1 -2 2) along [-1 -1 2 3]", "shear on (1 1 -2 2) along [1 1 -2 -3]"], "about": "The ideal strength is the first peak of the true stress against the engineering strain, along a path that keeps the cell's periodicity and the symmetry that the load leaves. It is an upper bound for a crystal with no defects, and real ones usually fail far below it. Each functional followed its own path in VASP 6.6.1 (a patched build), but any value of HSE06's is an estimate from a single point. On the cases calculated so far, the main method missed its check against published measurements, most of them taken from abstracts or at second hand: a crystal's lowest limit in shear differed from the stress at an indenter's first pop-in by 38% (1.9 GPa) at the median of 22 crystals, and was the higher in 12, and the order was right in 83% of the pairs whose measurements differ by over 30%."}], "members": [{"member": "tension along [0 0 0 1]", "r2SCAN": 42.7, "PBEsol": 41.1, "RPBE": 35.5, "HSE06": 42.6}, {"member": "tension along [1 0 -1 0]", "r2SCAN": 43.2, "PBEsol": 36.5, "RPBE": 39.8, "HSE06": 42.8}, {"member": "tension along [1 0 -1 1]", "r2SCAN": 46.5, "PBEsol": 43.6, "RPBE": 39.3, "HSE06": 46.6}, {"member": "tension along [2 -1 -1 0]", "r2SCAN": 37.0, "PBEsol": 31.2, "RPBE": 34.5, "HSE06": 36.3}, {"member": "tension along [2 -1 -1 3]", "r2SCAN": 47.4, "PBEsol": 41.8, "RPBE": 40.3, "HSE06": 46.6}, {"member": "compression along [0 0 0 1]", "r2SCAN": 18.2, "PBEsol": 15.4, "RPBE": 17.4, "HSE06": 18.1}, {"member": "compression along [1 0 -1 0]", "r2SCAN": 35.3, "PBEsol": 29.7, "RPBE": 31.8, "HSE06": 34.1}, {"member": "compression along [2 -1 -1 0]", "note": "In r²SCAN the path becomes unstable at about 13.8% strain and 71.7 GPa, which is 27% of its highest stress, by a long elastic wave that runs along about (0, 0, 1) in x, y and z and moves the atoms along (1, 0, 0). Beyond that the crystal would leave this path. It may fail there, or turn into a less symmetric form that carries more, which wasn't followed.", "r2SCAN": 262.6, "PBEsol": 213.5, "RPBE": 213.8, "HSE06": 281.6}, {"member": "shear on (0 0 0 1) along [1 -1 0 0]", "r2SCAN": 22.1, "PBEsol": 18.9, "RPBE": 19.6, "HSE06": 21.5}, {"member": "shear on (0 0 0 1) along [2 -1 -1 0]", "r2SCAN": 20.5, "PBEsol": 17.5, "RPBE": 18.2, "HSE06": 20.0}, {"member": "shear on (1 0 -1 0) along [-1 2 -1 0]", "r2SCAN": 19.9, "PBEsol": 16.8, "RPBE": 18.0, "HSE06": 19.3}, {"member": "shear on (1 0 -1 0) along [0 0 0 1]", "note": "In r²SCAN the path becomes unstable at about 27.3% strain and 29.3 GPa, which is 96% of its highest stress, by a long elastic wave that runs along about (-0.9, 0, 0.5) in x, y and z and moves the atoms along (-0.4, 0, -0.9). Beyond that the crystal would leave this path. It may fail there, or turn into a less symmetric form that carries more, which wasn't followed.", "r2SCAN": 30.5, "PBEsol": 25.8, "RPBE": 27.2, "HSE06": 30.0}, {"member": "shear on (1 0 -1 1) along [-1 2 -1 0]", "r2SCAN": 23.2, "PBEsol": 19.6, "RPBE": 20.9, "HSE06": 22.5}, {"member": "shear on (1 1 -2 0) along [0 0 0 1]", "note": "In r²SCAN the path becomes unstable at about 25.4% strain and 27.4 GPa, which is 95% of its highest stress, by a long elastic wave that runs along about (-0.9, 0, 0.5) in x, y and z and moves the atoms along (-0.4, 0, -0.9). Beyond that the crystal would leave this path. It may fail there, or turn into a less symmetric form that carries more, which wasn't followed.", "r2SCAN": 28.7, "PBEsol": 24.2, "RPBE": 25.6, "HSE06": 28.0}, {"member": "shear on (1 1 -2 2) along [-1 -1 2 3]", "r2SCAN": 22.2, "PBEsol": 19.0, "RPBE": 19.7, "HSE06": 21.6}, {"member": "shear on (1 1 -2 2) along [1 1 -2 -3]", "r2SCAN": 13.8, "PBEsol": 11.7, "RPBE": 13.1, "HSE06": 13.7}, {"member": "uniaxial strain normal to (0 0 0 1)", "r2SCAN": 41.2, "PBEsol": 39.6, "RPBE": 34.3, "HSE06": 41.1}, {"member": "uniaxial strain normal to (1 0 -1 0)", "r2SCAN": 47.1, "PBEsol": 44.6, "RPBE": 39.7, "HSE06": 47.0}, {"member": "uniaxial strain normal to (1 1 -2 0)", "note": "In r²SCAN the path becomes unstable at about 23.6% strain and 50.8 GPa, which is 98% of its highest stress, by a long elastic wave that runs along about (0, -1, 0) in x, y and z and moves the atoms along (0, 0, 1). Beyond that the crystal would leave this path. It may fail there, or turn into a less symmetric form that carries more, which wasn't followed.", "r2SCAN": 51.7, "PBEsol": 48.4, "RPBE": 44.1, "HSE06": 51.9}, {"member": "biaxial tension in (0 0 0 1)", "r2SCAN": 25.2, "PBEsol": 21.3, "RPBE": 23.3, "HSE06": 24.9}, {"member": "biaxial tension in (1 0 -1 0)", "r2SCAN": 40.6, "PBEsol": 38.0, "RPBE": 34.9, "HSE06": 40.7}, {"member": "biaxial tension in (1 1 -2 0)", "r2SCAN": 42.4, "PBEsol": 40.2, "RPBE": 35.9, "HSE06": 42.6}, {"member": "hydrostatic tension", "r2SCAN": 37.7, "PBEsol": 35.5, "RPBE": 32.0, "HSE06": 38.1}], "agreement": {"margin": 0.2, "all methods": {"on_each_member's_sign": {"agree": 23, "disagree": 0}, "on_each_pair's_order": {"agree": 238, "disagree": 10, "too_close_to_tell": 5}}, "PBEsol against r2SCAN": {"on_each_member's_sign": {"agree": 23, "disagree": 0}, "on_each_pair's_order": {"agree": 246, "disagree": 6, "too_close_to_tell": 1}, "mean_difference": -5.47, "mean_absolute_difference_as_percent_of_the_mean_size": 12.6, "mean_absolute_difference_in_changes_between_members_as_percent_of_their_mean_size": 17.0}, "RPBE against r2SCAN": {"on_each_member's_sign": {"agree": 23, "disagree": 0}, "on_each_pair's_order": {"agree": 244, "disagree": 4, "too_close_to_tell": 5}, "mean_difference": -6.12, "mean_absolute_difference_as_percent_of_the_mean_size": 14.1, "mean_absolute_difference_in_changes_between_members_as_percent_of_their_mean_size": 19.9}, "HSE06 against r2SCAN": {"on_each_member's_sign": {"agree": 23, "disagree": 0}, "on_each_pair's_order": {"agree": 247, "disagree": 1, "too_close_to_tell": 5}, "mean_difference": 0.517, "mean_absolute_difference_as_percent_of_the_mean_size": 2.8, "mean_absolute_difference_in_changes_between_members_as_percent_of_their_mean_size": 6.6}}}, {"quantity": "the strain at the peak, in per cent", "methods_and_checks": [{"for": ["tension along [0 0 0 1]", "tension along [1 0 -1 0]", "tension along [1 0 -1 1]", "tension along [2 -1 -1 0]", "tension along [2 -1 -1 3]"], "about": "The ideal strength is the first peak of the true stress against the engineering strain, along a path that keeps the cell's periodicity and the symmetry that the load leaves. It is an upper bound for a crystal with no defects, and real ones usually fail far below it. Each functional followed its own path in VASP 6.6.1 (a patched build), but any value of HSE06's is an estimate from a single point. On the cases calculated so far, the main method missed its check against published measurements, most of them taken from abstracts or at second hand: the limit in tension should be at least the strength of the best whiskers, nanowires and sheets, and was 2.4 times that at the median of 31 axes. But it was over 10% below in 5, mostly fcc metals along [1 1 0], whose measurements are themselves doubtful. Over all, the order was right in 84% of the pairs whose measurements differ by over 30%."}, {"for": ["compression along [0 0 0 1]", "compression along [1 0 -1 0]", "compression along [2 -1 -1 0]", "uniaxial strain normal to (0 0 0 1)", "uniaxial strain normal to (1 0 -1 0)", "uniaxial strain normal to (1 1 -2 0)", "biaxial tension in (0 0 0 1)", "biaxial tension in (1 0 -1 0)", "biaxial tension in (1 1 -2 0)", "hydrostatic tension"], "about": "The ideal strength is the first peak of the true stress against the engineering strain, along a path that keeps the cell's periodicity and the symmetry that the load leaves. It is an upper bound for a crystal with no defects, and real ones usually fail far below it. Each functional followed its own path in VASP 6.6.1 (a patched build), but any value of HSE06's is an estimate from a single point. Values of this sort haven't been checked against measurements."}, {"for": ["shear on (0 0 0 1) along [1 -1 0 0]", "shear on (0 0 0 1) along [2 -1 -1 0]", "shear on (1 0 -1 0) along [-1 2 -1 0]", "shear on (1 0 -1 0) along [0 0 0 1]", "shear on (1 0 -1 1) along [-1 2 -1 0]", "shear on (1 1 -2 0) along [0 0 0 1]", "shear on (1 1 -2 2) along [-1 -1 2 3]", "shear on (1 1 -2 2) along [1 1 -2 -3]"], "about": "The ideal strength is the first peak of the true stress against the engineering strain, along a path that keeps the cell's periodicity and the symmetry that the load leaves. It is an upper bound for a crystal with no defects, and real ones usually fail far below it. Each functional followed its own path in VASP 6.6.1 (a patched build), but any value of HSE06's is an estimate from a single point. On the cases calculated so far, the main method missed its check against published measurements, most of them taken from abstracts or at second hand: a crystal's lowest limit in shear differed from the stress at an indenter's first pop-in by 38% (1.9 GPa) at the median of 22 crystals, and was the higher in 12, and the order was right in 83% of the pairs whose measurements differ by over 30%."}], "members": [{"member": "tension along [0 0 0 1]", "r2SCAN": 15.8, "PBEsol": 16.4, "RPBE": 15.0}, {"member": "tension along [1 0 -1 0]", "r2SCAN": 15.6, "PBEsol": 14.4, "RPBE": 16.9}, {"member": "tension along [1 0 -1 1]", "r2SCAN": 20.0, "PBEsol": 21.2, "RPBE": 19.7}, {"member": "tension along [2 -1 -1 0]", "r2SCAN": 17.5, "PBEsol": 16.2, "RPBE": 18.4}, {"member": "tension along [2 -1 -1 3]", "r2SCAN": 24.2, "PBEsol": 22.5, "RPBE": 22.5}, {"member": "compression along [0 0 0 1]", "r2SCAN": 8.6, "PBEsol": 8.0, "RPBE": 8.8}, {"member": "compression along [1 0 -1 0]", "r2SCAN": 14.0, "PBEsol": 13.0, "RPBE": 14.0}, {"member": "compression along [2 -1 -1 0]", "note": "In r²SCAN the path becomes unstable at about 13.8% strain and 71.7 GPa, which is 27% of its highest stress, by a long elastic wave that runs along about (0, 0, 1) in x, y and z and moves the atoms along (1, 0, 0). Beyond that the crystal would leave this path. It may fail there, or turn into a less symmetric form that carries more, which wasn't followed.", "r2SCAN": 29.0, "PBEsol": 27.6, "RPBE": 28.0}, {"member": "shear on (0 0 0 1) along [1 -1 0 0]", "r2SCAN": 28.0, "PBEsol": 28.0, "RPBE": 28.0}, {"member": "shear on (0 0 0 1) along [2 -1 -1 0]", "r2SCAN": 26.1, "PBEsol": 24.5, "RPBE": 26.3}, {"member": "shear on (1 0 -1 0) along [-1 2 -1 0]", "r2SCAN": 22.8, "PBEsol": 21.0, "RPBE": 23.1}, {"member": "shear on (1 0 -1 0) along [0 0 0 1]", "note": "In r²SCAN the path becomes unstable at about 27.3% strain and 29.3 GPa, which is 96% of its highest stress, by a long elastic wave that runs along about (-0.9, 0, 0.5) in x, y and z and moves the atoms along (-0.4, 0, -0.9). Beyond that the crystal would leave this path. It may fail there, or turn into a less symmetric form that carries more, which wasn't followed.", "r2SCAN": 31.5, "PBEsol": 29.3, "RPBE": 31.5}, {"member": "shear on (1 0 -1 1) along [-1 2 -1 0]", "r2SCAN": 24.5, "PBEsol": 23.6, "RPBE": 24.5}, {"member": "shear on (1 1 -2 0) along [0 0 0 1]", "note": "In r²SCAN the path becomes unstable at about 25.4% strain and 27.4 GPa, which is 95% of its highest stress, by a long elastic wave that runs along about (-0.9, 0, 0.5) in x, y and z and moves the atoms along (-0.4, 0, -0.9). Beyond that the crystal would leave this path. It may fail there, or turn into a less symmetric form that carries more, which wasn't followed.", "r2SCAN": 28.0, "PBEsol": 28.0, "RPBE": 29.2}, {"member": "shear on (1 1 -2 2) along [-1 -1 2 3]", "r2SCAN": 24.5, "PBEsol": 22.9, "RPBE": 24.5}, {"member": "shear on (1 1 -2 2) along [1 1 -2 -3]", "r2SCAN": 14.0, "PBEsol": 14.0, "RPBE": 14.7}, {"member": "uniaxial strain normal to (0 0 0 1)", "r2SCAN": 15.0, "PBEsol": 15.9, "RPBE": 15.0}, {"member": "uniaxial strain normal to (1 0 -1 0)", "r2SCAN": 18.0, "PBEsol": 18.0, "RPBE": 17.2}, {"member": "uniaxial strain normal to (1 1 -2 0)", "note": "In r²SCAN the path becomes unstable at about 23.6% strain and 50.8 GPa, which is 98% of its highest stress, by a long elastic wave that runs along about (0, -1, 0) in x, y and z and moves the atoms along (0, 0, 1). Beyond that the crystal would leave this path. It may fail there, or turn into a less symmetric form that carries more, which wasn't followed.", "r2SCAN": 27.0, "PBEsol": 27.0, "RPBE": 27.0}, {"member": "biaxial tension in (0 0 0 1)", "r2SCAN": 7.5, "PBEsol": 7.0, "RPBE": 8.0}, {"member": "biaxial tension in (1 0 -1 0)", "r2SCAN": 16.0, "PBEsol": 16.0, "RPBE": 16.0}, {"member": "biaxial tension in (1 1 -2 0)", "r2SCAN": 16.0, "PBEsol": 16.0, "RPBE": 16.0}, {"member": "hydrostatic tension", "r2SCAN": 13.5, "PBEsol": 14.0, "RPBE": 13.0}], "agreement": {"margin": 2.0, "all methods": {"on_each_member's_sign": {"agree": 23, "disagree": 0}, "on_each_pair's_order": {"agree": 187, "disagree": 0, "too_close_to_tell": 66}}, "PBEsol against r2SCAN": {"on_each_member's_sign": {"agree": 23, "disagree": 0}, "on_each_pair's_order": {"agree": 191, "disagree": 0, "too_close_to_tell": 62}, "mean_difference": -0.548, "mean_absolute_difference_as_percent_of_the_mean_size": 4.2, "mean_absolute_difference_in_changes_between_members_as_percent_of_their_mean_size": 14.0}, "RPBE against r2SCAN": {"on_each_member's_sign": {"agree": 23, "disagree": 0}, "on_each_pair's_order": {"agree": 198, "disagree": 0, "too_close_to_tell": 55}, "mean_difference": 0.0087, "mean_absolute_difference_as_percent_of_the_mean_size": 2.3, "mean_absolute_difference_in_changes_between_members_as_percent_of_their_mean_size": 9.6}}}]}